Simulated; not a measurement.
{"series": "Guests at the Σ9 (221)[1-10] symmetric tilt boundary of Mo (bcc)", "what_changes": "the guest", "about": "These values are gathered from the members' own records, and the series may have further members that aren't given here. A pair of members is compared in the methods that have both. The methods disagree on it if two put it in opposite orders, each by more than any stated margin, and it's otherwise too close to tell if one is within that margin. Signs are counted likewise. A percentage is null where the mean size is within the margin. Agreement between methods doesn't show that they're right.", "quantities": [{"quantity": "segregation energy, in eV: the guest's lowest form at the boundary less its lowest in the bulk, so negative where it's bound", "methods_and_checks": [{"for": ["H", "B", "C", "N", "O", "F", "Mg", "Al", "Si", "P", "S", "Cl", "Ar", "Sc", "Ti", "Ni", "Cu", "Zn", "Ga", "Ge", "Y", "Zr", "Nb", "Ru", "Pd", "Ag", "In", "Sn", "Sb", "La", "Hf", "Ta", "W", "Re", "Ir", "Pt", "Au", "Bi"], "about": "r²SCAN relaxations, from a learned potential's search, with the other methods as single points on those structures, scaled to their own lattices. They're at 0 K, with one guest in a small periodic cell. In our tests on 14 cases in metals, twice the area moved the lowest segregation energy by 0.04 eV on average (6% of the mean size, and at most 0.20 eV), and the change in the work of separation by 0.05 eV on average (5% of the mean size, and at most 0.39 eV). Harder searches on other potentials found a form over 0.05 eV lower, in the bulk or at the boundary, in none of 40 random cases, and on the faces in 1 of 40. This sort missed its lab check, of segregation energies in metals. Differences between guests' enthalpies in one metal were off by 0.43 eV, or 139% of their measured size. The median of three of our higher-energy boundaries stood for a polycrystal. Ours is the lowest site's energy at 0 K, while a measurement is made hot, and averages over many sites."}, {"for": ["Cr", "Mn"], "about": "r²SCAN relaxations, from a learned potential's search, with the other methods as single points on those structures, scaled to their own lattices. They're at 0 K, with one guest in a small periodic cell. In our tests on 14 cases in metals, twice the area moved the lowest segregation energy by 0.04 eV on average (6% of the mean size, and at most 0.20 eV), and the change in the work of separation by 0.05 eV on average (5% of the mean size, and at most 0.39 eV). Harder searches on other potentials found a form over 0.05 eV lower, in the bulk or at the boundary, in none of 40 random cases, and on the faces in 1 of 40. This sort missed its lab check, of segregation energies in metals. Differences between guests' enthalpies in one metal were off by 0.43 eV, or 139% of their measured size. The median of three of our higher-energy boundaries stood for a polycrystal. Ours is the lowest site's energy at 0 K, while a measurement is made hot, and averages over many sites."}], "members": [{"member": "H", "r²SCAN": -0.89, "PBEsol": -0.92, "RPBE": -0.84}, {"member": "B", "r²SCAN": -2.95, "PBEsol": -2.9, "RPBE": -2.6}, {"member": "C", "r²SCAN": -2.23, "PBEsol": -2.19, "RPBE": -2.04}, {"member": "N", "r²SCAN": -2.38, "PBEsol": -2.35, "RPBE": -2.21}, {"member": "O", "r²SCAN": -2.85, "PBEsol": -2.8, "RPBE": -2.6}, {"member": "F", "r²SCAN": -2.94, "PBEsol": -2.8, "RPBE": -2.63}, {"member": "Mg", "r²SCAN": -0.93, "PBEsol": -0.87, "RPBE": -0.91}, {"member": "Al", "r²SCAN": -0.6, "PBEsol": -0.43, "RPBE": -0.48}, {"member": "Si", "r²SCAN": -1.44, "PBEsol": -1.24, "RPBE": -1.29}, {"member": "P", "r²SCAN": -2.27, "PBEsol": -2.01, "RPBE": -2.05}, {"member": "S", "r²SCAN": -2.7, "PBEsol": -2.39, "RPBE": -2.38}, {"member": "Cl", "note": "In RPBE, at the boundary, there's no value. Another form or spin state lies over 0.05 eV below r²SCAN's lowest there, in that method.", "r²SCAN": -2.37, "PBEsol": -2.07}, {"member": "Ar", "r²SCAN": -2.85, "PBEsol": -2.26, "RPBE": -2.58}, {"member": "Sc", "r²SCAN": -1.34, "PBEsol": -1.18, "RPBE": -1.25}, {"member": "Ti", "r²SCAN": -0.29, "PBEsol": -0.21, "RPBE": -0.27}, {"member": "Cr", "r²SCAN": -0.91, "PBEsol": -0.92, "RPBE": -0.82}, {"member": "Mn", "r²SCAN": -0.9, "PBEsol": -1.42, "RPBE": -1.11}, {"member": "Ni", "r²SCAN": -2.02, "PBEsol": -1.88, "RPBE": -1.75}, {"member": "Cu", "r²SCAN": -1.52, "PBEsol": -1.37, "RPBE": -1.27}, {"member": "Zn", "r²SCAN": -1.03, "PBEsol": -0.87, "RPBE": -0.82}, {"member": "Ga", "r²SCAN": -0.99, "PBEsol": -0.81, "RPBE": -0.8}, {"member": "Ge", "r²SCAN": -1.28, "PBEsol": -1.08, "RPBE": -1.1}, {"member": "Y", "r²SCAN": -2.62, "PBEsol": -2.38, "RPBE": -2.42}, {"member": "Zr", "r²SCAN": -1.49, "PBEsol": -1.35, "RPBE": -1.34}, {"member": "Nb", "r²SCAN": -0.5, "PBEsol": -0.44, "RPBE": -0.43}, {"member": "Ru", "r²SCAN": -1.43, "PBEsol": -1.34, "RPBE": -1.31}, {"member": "Pd", "r²SCAN": -1.51, "PBEsol": -1.38, "RPBE": -1.32}, {"member": "Ag", "r²SCAN": -1.13, "PBEsol": -1.06, "RPBE": -1.01}, {"member": "In", "r²SCAN": -1.26, "PBEsol": -1.21, "RPBE": -1.27}, {"member": "Sn", "r²SCAN": -1.15, "PBEsol": -1.14, "RPBE": -1.17}, {"member": "Sb", "r²SCAN": -1.12, "PBEsol": -1.11, "RPBE": -1.13}, {"member": "La", "r²SCAN": -3.4, "PBEsol": -3.03, "RPBE": -3.19}, {"member": "Hf", "r²SCAN": -1.23, "PBEsol": -1.14, "RPBE": -1.17}, {"member": "Ta", "r²SCAN": -0.37, "PBEsol": -0.35, "RPBE": -0.34}, {"member": "W", "r²SCAN": 0.0, "PBEsol": 0.0, "RPBE": 0.0}, {"member": "Re", "r²SCAN": -0.51, "PBEsol": -0.48, "RPBE": -0.49}, {"member": "Ir", "r²SCAN": -1.71, "PBEsol": -1.58, "RPBE": -1.57}, {"member": "Pt", "r²SCAN": -1.74, "PBEsol": -1.64, "RPBE": -1.59}, {"member": "Au", "r²SCAN": -1.52, "PBEsol": -1.43, "RPBE": -1.38}, {"member": "Bi", "r²SCAN": -1.93, "PBEsol": -1.89, "RPBE": -1.92}], "agreement": {"margin": 0.05, "PBEsol against r²SCAN": {"on_each_member's_sign": {"agree": 39, "disagree": 0, "too_close_to_tell": 1}, "on_each_pair's_order": {"agree": 709, "disagree": 20, "too_close_to_tell": 51}, "mean_difference": 0.11, "mean_absolute_difference_as_percent_of_the_mean_size": 8.8, "mean_absolute_difference_in_changes_between_members_as_percent_of_their_mean_size": 15.7}, "RPBE against r²SCAN": {"on_each_member's_sign": {"agree": 38, "disagree": 0, "too_close_to_tell": 1}, "on_each_pair's_order": {"agree": 680, "disagree": 7, "too_close_to_tell": 54}, "mean_difference": 0.13, "mean_absolute_difference_as_percent_of_the_mean_size": 9.3, "mean_absolute_difference_in_changes_between_members_as_percent_of_their_mean_size": 13.5}}}, {"quantity": "change in the ideal work of separation, in eV for each guest, when the boundary is parted into two free faces, with the guest in its lowest form on or just under either face", "methods_and_checks": [{"for": ["H", "B", "C", "N", "O", "F", "Mg", "Al", "Si", "P", "S", "Cl", "Ar", "Sc", "Ti", "Ni", "Cu", "Zn", "Ga", "Ge", "Y", "Zr", "Nb", "Ru", "Pd", "Ag", "In", "Sn", "Sb", "La", "Hf", "Ta", "W", "Re", "Ir", "Pt", "Au", "Bi"], "about": "r²SCAN relaxations, from a learned potential's search, with the other methods as single points on those structures, scaled to their own lattices. They're at 0 K, with one guest in a small periodic cell. In our tests on 14 cases in metals, twice the area moved the lowest segregation energy by 0.04 eV on average (6% of the mean size, and at most 0.20 eV), and the change in the work of separation by 0.05 eV on average (5% of the mean size, and at most 0.39 eV). Harder searches on other potentials found a form over 0.05 eV lower, in the bulk or at the boundary, in none of 40 random cases, and on the faces in 1 of 40. This sort passed its lab check, of the sign of a guest's effect on cohesion in metals. Most of those measurements are loose, and the size of the change is unchecked."}, {"for": ["Cr", "Mn"], "about": "r²SCAN relaxations, from a learned potential's search, with the other methods as single points on those structures, scaled to their own lattices. They're at 0 K, with one guest in a small periodic cell. In our tests on 14 cases in metals, twice the area moved the lowest segregation energy by 0.04 eV on average (6% of the mean size, and at most 0.20 eV), and the change in the work of separation by 0.05 eV on average (5% of the mean size, and at most 0.39 eV). Harder searches on other potentials found a form over 0.05 eV lower, in the bulk or at the boundary, in none of 40 random cases, and on the faces in 1 of 40. This sort passed its lab check, of the sign of a guest's effect on cohesion in metals. Most of those measurements are loose, and the size of the change is unchecked."}], "members": [{"member": "H", "r²SCAN": -0.55, "PBEsol": -0.41, "RPBE": -0.54}, {"member": "B", "r²SCAN": 0.67, "PBEsol": 0.66, "RPBE": 0.57}, {"member": "C", "r²SCAN": 0.54, "PBEsol": 0.64, "RPBE": 0.5}, {"member": "N", "r²SCAN": -0.02, "PBEsol": 0.03, "RPBE": -0.18}, {"member": "O", "r²SCAN": -1.13, "PBEsol": -1.13, "RPBE": -1.34}, {"member": "F", "r²SCAN": -2.94, "PBEsol": -3.05, "RPBE": -3.15}, {"member": "Mg", "r²SCAN": -1.14, "PBEsol": -1.32, "RPBE": -1.0}, {"member": "Al", "r²SCAN": -0.4, "PBEsol": -0.65, "RPBE": -0.43}, {"member": "Si", "r²SCAN": -0.01, "PBEsol": -0.15, "RPBE": -0.05}, {"member": "P", "r²SCAN": -0.53, "PBEsol": -0.53, "RPBE": -0.55}, {"member": "S", "r²SCAN": -1.83, "PBEsol": -1.54, "RPBE": -1.84}, {"member": "Cl", "note": "In RPBE, at the boundary, there's no value. Another form or spin state lies over 0.05 eV below r²SCAN's lowest there, in that method.", "r²SCAN": -4.25, "PBEsol": -3.89}, {"member": "Ar", "r²SCAN": -5.74, "PBEsol": -5.62, "RPBE": -5.81}, {"member": "Sc", "r²SCAN": -0.31, "PBEsol": -0.5, "RPBE": -0.27}, {"member": "Ti", "r²SCAN": 0.11, "PBEsol": 0.03, "RPBE": 0.11}, {"member": "Cr", "r²SCAN": 0.13, "PBEsol": 0.92, "RPBE": 0.56}, {"member": "Mn", "r²SCAN": -0.21, "PBEsol": 0.71, "RPBE": 0.27}, {"member": "Ni", "r²SCAN": 0.55, "PBEsol": 0.43, "RPBE": 0.33}, {"member": "Cu", "r²SCAN": -0.06, "PBEsol": -0.21, "RPBE": -0.29}, {"member": "Zn", "r²SCAN": -0.58, "PBEsol": -0.78, "RPBE": -0.79}, {"member": "Ga", "r²SCAN": -0.64, "PBEsol": -0.84, "RPBE": -0.78}, {"member": "Ge", "r²SCAN": -0.84, "PBEsol": -0.97, "RPBE": -0.91}, {"member": "Y", "r²SCAN": -1.02, "PBEsol": -1.14, "RPBE": -0.91}, {"member": "Zr", "r²SCAN": 0.23, "PBEsol": 0.09, "RPBE": 0.24}, {"member": "Nb", "r²SCAN": 0.3, "PBEsol": 0.24, "RPBE": 0.28}, {"member": "Ru", "r²SCAN": 0.57, "PBEsol": 0.54, "RPBE": 0.44}, {"member": "Pd", "r²SCAN": -0.47, "PBEsol": -0.5, "RPBE": -0.65}, {"member": "Ag", "r²SCAN": -1.39, "PBEsol": -1.38, "RPBE": -1.54}, {"member": "In", "r²SCAN": -1.36, "PBEsol": -1.46, "RPBE": -1.34}, {"member": "Sn", "r²SCAN": -1.69, "PBEsol": -1.71, "RPBE": -1.6}, {"member": "Sb", "r²SCAN": -2.41, "PBEsol": -2.32, "RPBE": -2.24}, {"member": "La", "r²SCAN": -2.21, "PBEsol": -2.16, "RPBE": -2.01}, {"member": "Hf", "r²SCAN": 0.47, "PBEsol": 0.35, "RPBE": 0.44}, {"member": "Ta", "r²SCAN": 0.31, "PBEsol": 0.29, "RPBE": 0.29}, {"member": "W", "r²SCAN": 0.01, "PBEsol": 0.01, "RPBE": 0.01}, {"member": "Re", "r²SCAN": 0.32, "PBEsol": 0.31, "RPBE": 0.3}, {"member": "Ir", "r²SCAN": 0.67, "PBEsol": 0.62, "RPBE": 0.52}, {"member": "Pt", "r²SCAN": 0.03, "PBEsol": 0.02, "RPBE": -0.13}, {"member": "Au", "r²SCAN": -0.89, "PBEsol": -0.9, "RPBE": -1.06}, {"member": "Bi", "r²SCAN": -2.95, "PBEsol": -2.86, "RPBE": -2.76}], "agreement": {"margin": 0.05, "PBEsol against r²SCAN": {"on_each_member's_sign": {"agree": 34, "disagree": 1, "too_close_to_tell": 5}, "on_each_pair's_order": {"agree": 715, "disagree": 31, "too_close_to_tell": 34}, "mean_difference": 0.0133, "mean_absolute_difference_as_percent_of_the_mean_size": 13.6, "mean_absolute_difference_in_changes_between_members_as_percent_of_their_mean_size": 15.0}, "RPBE against r²SCAN": {"on_each_member's_sign": {"agree": 34, "disagree": 1, "too_close_to_tell": 4}, "on_each_pair's_order": {"agree": 682, "disagree": 19, "too_close_to_tell": 40}, "mean_difference": -0.0231, "mean_absolute_difference_as_percent_of_the_mean_size": 12.9, "mean_absolute_difference_in_changes_between_members_as_percent_of_their_mean_size": 13.2}}}]}